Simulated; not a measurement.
{"formula": "CaMgAgGe2", "space_group": "I-4m2", "property": "orbital make-up of the electronic states", "method": {"name": "r²SCAN, with Löwdin's projections of the states", "program": "our DFT code", "known_error": "In our tests on 61 crystals, our DFT code and VASP agreed within 0.05 eV on a centre and 1 point on a share nine times in ten, but another choice of orbitals often changes a share by 10 to 60% of itself, and typically moves a centre by 0.1 eV, or by 0.3 for an early metal's d and 0.7 for a metal's p."}, "notes": ["Our DFT code projects the states on free atoms' orbitals, made orthogonal by Löwdin's method, and our own script averages over energy, so counts and shares are approximate.", "A shell's centre is the mean energy of the middle 80% of its filled states, over all its element's atoms, and its marks are the means around their 10% and 90% points. Its count includes its share of the bonds, so a formally empty shell has one too.", "Energies are from the Fermi level, and states are counted down to −12 eV, or −17 for Ge 4s and Ge 4p. A shell may have gaps between its marks, so its centre is a mean and needn't be a level. Weight in a distant band can pull a mark far out, and the centre too.", "Densities of states are of both spins, and are converged to about 5%, except beside narrow peaks and in dips. Those at the Fermi level are averaged over about 0.1 eV, so beside a steep edge they take in its tail.", "The rest of the states lies in shells that aren't named, such as most elements' outer s, or in no orbital, as between the atoms. Most metals' empty p shells aren't projected on, so their neighbours' counts and shares take in part of that weight.", "The empty d shell of Ca is projected on for the shares, and not for the counts.", "The d shell of Ca is wide enough to take in part of the neighbours' states, so its weight at the Fermi level can be too high."], "structure": {"cell": {"a": 4.29, "c": 11.344}, "sites": [["Ca", "2a", 0, 0, 0], ["Mg", "2c", 0, 0.5, 0.25], ["Ag", "2d", 0, 0.5, 0.75], ["Ge", "4e", 0, 0, 0.393]], "relaxed_in": "r²SCAN", "starting_structure": "a guess, made by putting other elements into another crystal's structure, and relaxing or resizing it with learned potentials"}, "values": {"filled_shells": {"Ag 4d": {"electrons_per_atom": 9.8, "centre_eV": -5.4, "lower_mark_eV": -5.9, "upper_mark_eV": -4.2}, "Ge 4s": {"electrons_per_atom": 1.6, "centre_eV": -8.89, "lower_mark_eV": -10.6, "upper_mark_eV": -3.6}, "Ge 4p": {"electrons_per_atom": 3.8, "centre_eV": -2.8, "lower_mark_eV": -6.3, "upper_mark_eV": -0.9}}, "states_at_the_fermi_level_per_eV_per_atom": 0.19, "mean_states_per_eV_per_atom_in_ranges_from_the_fermi_level": {"−1.5 to 0 eV": 0.34, "−0.3 to 0 eV": 0.21, "0 to 0.3 eV": 0.19, "0 to 1.5 eV": 0.29}, "shares_at_the_fermi_level_percent": {"Ge 4p": 62, "Ca 3d": 15, "Ag 4d": 5, "Ge 4s": 5, "the rest": 12}, "states_at_the_fermi_level_per_eV_per_atom_of_its_element": {"Ca 3d": 0.15, "Ag 4d": 0.05, "Ge 4s": 0.023, "Ge 4p": 0.3}}, "ground_state": {"method": "r²SCAN", "program": "our DFT code", "energy_above_hull_meV_per_atom": 0, "magnetic_order": "none"}, "notes_on_the_results": {"notes": ["Within 1.5 eV of the Fermi level the density of states, per eV and atom and averaged over about 0.1 eV, is highest (0.64) at the lower end of that range. Within 1.5 eV of the Fermi level it is lowest (0.18) at +0.25 eV."]}, "run_times": {"this_property": ["Our DFT code, r²SCAN single point with density of states, 2 runs (5 atoms, 9×9×9 k-mesh, 16×16×16 k-mesh for the density of states): 49 to 54 s each on 4 vCPUs (AMD EPYC).", "Of these, the runs added for the analysis of the shells (methods run: r²SCAN) used 3.3 vCPU-minutes.", "Of these, the runs added for the analysis of the Fermi level (methods run: r²SCAN) used 3.6 vCPU-minutes.", "A calculation may also rest on runs that weren't added for it."]}}